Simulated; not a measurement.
{"reaction": "Si(CH3)3(N(CH3)2) + CF3 → Si(CH2)(CH3)2(N(CH3)2) + CHF3", "what": "Abstraction in the gas: CF3 takes H from C.", "about": "One reaction of two uncharged molecules in the gas. The first is a precursor for atomic layer or chemical vapour deposition, a fragment of one or the product of its earlier exchanges, and the other a co-reactant, etchant, by-product or radical that it may meet. Such reactions run where doses overlap, and are only analogues of those on a surface. The reaction was listed by rule, so the same pair may react faster in another way, and its molecules may never have been made. Each is taken as a monomer, though some, such as BH3 and many of Al's, dimerise. Formulas show which atoms are joined, and no multiple bonds.", "method": {"program": "PySCF 2.15.1, in Gaussian basis sets with density fitting. Elements beyond Kr have scalar-relativistic core potentials, and lighter ones no relativity.", "search": "The learned potential OrbMol-v2 searched each molecule's shapes, conformers and spins. It sought the path from random guesses with the bonds half made, and by drawing the free molecules together, and followed each saddle down on both sides. Isomers of one complex are taken to interconvert freely.", "structures": "The lowest few forms of each molecule and the lowest path's saddles were relaxed in ωB97X-D3(BJ), in def2-TZVP with def2-SVP on C and H. So were that path's intermediates, and the reactants' complex and the deepest one where the potential binds them by over 34 kJ/mol, in one whole spin. That functional also gave the harmonic vibrations (by finite differences), the dipoles, the Mayer bond orders and the Hirshfeld charges, whose free atoms are spherical, spin-restricted Hartree–Fock ones.", "energies": "Single points on those structures in def2-TZVPD, with no counterpoise correction. ωB97M-V is the main method, and each molecule has the spin that is lowest in it. Open shells are unrestricted, and so is a singlet saddle, pair's complex or molecule with a partly filled d shell, where ωB97X-D3(BJ) finds that lower. Those states were tested for stability only in that functional, from which the others start. The d⁰ molecules of Cr, Ru and Os were tested too, unless a doubt says otherwise, but are taken as open shells only where all four functionals prefer that by 8 kJ/mol or more, since exact exchange favours it. Other singlet molecules are restricted and untested. r²SCAN has no exact exchange, and usually puts barriers too low. Spin–orbit coupling is left out, but for the levels of free O, OH and halogen atoms, which are from separate first-order PBE0 runs in our DFT code.", "CCSD(T)": "On restricted Hartree–Fock orbitals with a frozen core, in def2-TZVPP, plus MP2's change on going to def2-QZVPP. It isn't extrapolated to a complete basis. Transition metals' outer s and p shells, and the d shells of Ga to Br and In to I, are correlated in these valence bases with no counterpoise correction, which overbinds their saddles and complexes (by up to 26 kJ/mol, or 39%, in a few tests in MP2).", "thermal_terms": "Ideal gases at 1 bar, of rigid rotors with unscaled harmonic vibrations, each in one conformer. The entropy of modes under about 100 cm⁻¹ is damped by Grimme's formula. All the methods share these terms.", "rates": "Transition-state theory from the free reactants over each saddle, with Eckart's tunnelling. That is in series with their meeting, as hard spheres 5 Å across, and with the products' parting, by detailed balance with such a meeting (or for a single product, with its falling apart at kT/h). They're forward rates, in the limit of high pressure, with any complex in a steady state. An error of 10 kJ/mol changes one eightfold at 300 °C. The shared entropies' error can be tenfold too, and isn't in the spread."}, "known_errors": ["Against measurements on small molecules, ωB97M-V missed three of our five marks. Its reaction enthalpies are off by 7 kJ/mol on average (8%) in 27 cases with no transition metal, which passed, and by 20 (24%) in 14 with one, which missed. Its 16 rates of abstraction are off threefold on average, which passed. Its 12 other rates are off twentyfold, and their changes between like cases by 106%, which missed. The worst are its only two of transition metals: Ti(NMe2)4 with NH3 is ten million times too slow, for no known reason, and Fe(CO)4 with H2, which changes spin, 20,000 times too fast. Its 20 activation energies are off by 7 kJ/mol (42%), which missed. In that order CCSD(T), which lacks that Ti case, is off by 6%, 16%, elevenfold, eightfold and 21%. Four more cases have no calculated rate. Nearly all the rates are of silanes and germanes, and none is of Mo, W, Ru, Rh or Ir, nor of an exchange between centres, a silylation, an addition to an oxo or a transfer of O.", "In 47 random cases with a rate, most of them small, a separate search from other random starts gave one over ten times higher in 1 (2%), by 300,000 times, and over ten times lower in 2.", "DFT refines only the potential's lowest saddle for a stage, unless that fails. "], "molecules": {"Si(CH3)3(N(CH3)2)": {"spin": "singlet", "reacting_bonds": ["C–H 1.10 Å, order 0.92"], "charges_e": ["C -0.24"], "dipole_D": 0.31, "symmetry_number": 1}, "CF3": {"spin": "doublet", "dipole_D": 0.29, "symmetry_number": 3}, "Si(CH2)(CH3)2(N(CH3)2)": {"spin": "doublet", "dipole_D": 0.34, "symmetry_number": 1}, "CHF3": {"spin": "singlet", "reacting_bonds": ["C–H 1.10 Å, order 0.99"], "charges_e": ["C +0.21"], "dipole_D": 1.66, "symmetry_number": 3}}, "reaction_enthalpy_at_298_K_kJ_mol": {"ωB97M-V": -21.5, "PW6B95-D3(BJ)": -15.6, "PBE0-D3(BJ)": -15.1, "r²SCAN-D4": -17.2, "CCSD(T)": -25.7, "range": "10.6 kJ/mol, 56% of their mean size", "signs": "agree"}, "of_which_zero_point_kJ_mol": -1.0, "reaction_entropy_at_298_K_J_mol_K": 2.6, "ωB97M-V_reaction_free_energy_at_1_bar_kJ_mol": {"100 °C": -22.3, "200 °C": -22.4, "300 °C": -22.4, "400 °C": -22.5}, "paths": [{"whole_spin": "doublet", "tries": 200, "path": "The lowest found. A lower one may exist.", "stages": [{"saddle_between": "the reactants' complex and the products' complex, by descents on the potential, whose saddle is like this one", "imaginary_mode_cm-1": "1766i", "enthalpy_over_the_free_reactants_at_298_K_kJ_mol": {"ωB97M-V": 29.9, "PW6B95-D3(BJ)": 27.1, "PBE0-D3(BJ)": 21.3, "r²SCAN-D4": 14.8, "range": "15.1 kJ/mol, 65% of their mean size", "signs": "agree"}, "of_which_zero_point_kJ_mol": -11.0, "entropy_at_298_K_J_mol_K": -152.1, "parting": ["C–H 1.30 Å, order 0.59"], "forming": ["C–H 1.40 Å, order 0.44"], "charge_on_the_first_reactants_atoms_e": 0.05, "spin_on_them": 0.5, "structure_Å": "C 0.00 0.00 0.00; H 0.82 0.73 0.00; H 0.38 -0.94 -0.44; H -0.25 -0.21 1.06; N -1.16 0.52 -0.71; C -2.28 -0.39 -0.68; H -2.58 -0.61 0.37; H -3.15 0.05 -1.18; H -2.06 -1.36 -1.16; Si -0.95 1.61 -2.03; C -2.59 2.42 -2.44; H -2.43 3.20 -3.19; H -3.31 1.70 -2.85; H -3.03 2.88 -1.55; C 0.33 2.90 -1.58; H 1.34 2.49 -1.51; H 0.35 3.69 -2.36; H 0.08 3.39 -0.62; C -0.34 0.74 -3.58; H -1.06 0.08 -4.09; H -0.11 1.67 -4.46; H 0.64 0.24 -3.50; F 1.49 2.93 -5.37; C 0.19 2.64 -5.42; F -0.12 2.19 -6.65; F -0.53 3.74 -5.17"}]}], "rates": {"°C": [100, 200, 300, 400], "log10_rate_constant_cm3_per_molecule_and_s": {"ωB97M-V": [-17.8, -17.2, -16.7, -16.4], "PW6B95-D3(BJ)": [-17.4, -16.9, -16.5, -16.2], "PBE0-D3(BJ)": [-16.7, -16.3, -16.0, -15.7], "r²SCAN-D4": [-15.9, -15.6, -15.4, -15.2], "range": [1.9, 1.6, 1.3, 1.2]}, "ωB97M-V_log10_chance_per_collision": [-8.3, -7.8, -7.4, -7.0], "ωB97M-V_limited_at_300_°C_by": "a saddle", "ωB97M-V_tunnelling_factor_at_the_highest_saddle": [7.7, 3.5, 2.4, 1.9]}, "run_times": ["search over shapes, conformers and spins, with the learned potential OrbMol-v2, 4 runs (4 to 22 atoms): 11 to 75 s each on 4 vCPUs (AMD EPYC, Intel Xeon).", "ωB97X-D3(BJ) relaxations and vibrations, and single points in four functionals, in PySCF, 2 runs (21 to 22 atoms): 660 to 1,095 s each on 8 vCPUs (AMD EPYC).", "ωB97X-D3(BJ) relaxations and vibrations, and single points in four functionals, in PySCF, 2 runs (4 to 5 atoms): 54 to 77 s each on 4 vCPUs (AMD EPYC).", "search for a reaction's path, with the learned potential OrbMol-v2, 2 runs (26 atoms): 492 to 865 s each on 16 vCPUs (AMD EPYC, Intel Xeon).", "ωB97X-D3(BJ) saddle search and vibrations, and single points in four functionals, in PySCF (26 atoms): 3,865 s on 16 vCPUs (AMD EPYC).", "CCSD(T) in a triple-zeta basis, and MP2 in that and a quadruple-zeta one, in PySCF, 2 runs (21 to 22 atoms): 2,165 to 10,765 s each on 32 vCPUs (AMD EPYC).", "CCSD(T) in a triple-zeta basis, and MP2 in that and a quadruple-zeta one, in PySCF, 2 runs (4 to 5 atoms): 69 to 154 s each on 4 vCPUs (AMD EPYC)."]}